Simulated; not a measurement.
{"material": "I-42d AgAlTe₂(101) on F-43m CdTe(110)", "family": "junctions of semiconductors and insulators", "design": {"substrate": "CdTe", "film": "AgAlTe2", "fit": 1}, "method": "One abrupt interface between two stoichiometric slabs in vacuum, at 0 K, with the film strained to the substrate. Indices are on the axes of each space group's standard setting. Each crystal was relaxed beforehand in r²SCAN+rVV10 in VASP. The learned potential PET-MAD ranked its faces and endings, and with D3 chose the arrangement, and but for magnetic metals and some other magnets set the film's thinning and inner displacements and each slab's far face, which DFT holds as they are. r²SCAN+rVV10 in our DFT code (PAW, 480 eV, dipole correction) relaxed up to 6 Å on each side of the interface, and the same atoms of each slab alone, for up to three pairs of endings. The values are those of the pair with the highest work of separation less the cost of its two cuts, which is the potential's less what the bare slabs gain in DFT. Band edges are those of the unstrained bulk crystals in HSE06, plus any spin–orbit shift from r²SCAN in VASP, lined up by the atoms' potentials in each slab's middle, and followed to the interface along any field there.", "check_against_measurements": {"summary": "The valence offsets were compared with published measurements on 103 pairs, whatever face was measured, and the conduction offsets on 40, many of them derived from measured gaps. They were 0.91 and 0.93 eV off (root mean square). Half of the valence offsets were within 0.38 eV, but 19 missed by over 1 eV, and the worst by 3.9 eV. Sorted afterwards, those with a face that is said to be made neutral by a partly filled plane, or with a warning of a field, did no better than predicting no change, and those with a gap of over 6 eV were about 1.2 eV off. The work and the dipole are unchecked. About a fifth of the library was added after this comparison: most of its magnets, ordered alloys and semimetals, every crystal of over 24 atoms, and those with Pr, Nd or a noble gas.", "properties": {"valence offset": {"bar": "missed, with a mean error in a change of 0.92 eV, against a bar of 0.35 and 1.76 for predicting no change", "least_change_taken_as_resolved": "0.95 eV"}, "conduction offset": {"bar": "missed, with a mean error in a change of 0.70 eV, against a bar of 0.35 and 1.42 for predicting no change", "least_change_taken_as_resolved": "0.95 eV"}}}, "known_limit": "Our DFT code often warns that a k-mesh, which is shifted off Γ, lacks the crystal's symmetry. For 107 bulk crystals with that warning, the HSE06 gaps were within 0.1 eV of VASP's. Its effect on the slabs is untested.", "warnings": ["Nothing tests how far the two crystals would react in time, or whether this interface could be grown. Other faces, endings or oxygen contents can give very different values."], "caution": "Some of these results are doubtful; see the notes after them.", "substrate": {"formula": "CdTe", "space_group": "F-43m", "lattice_lengths_A": [6.527, 6.527, 6.527], "face": "(110)", "cells_in_the_ending": 1, "outer_planes_before_relaxing": "CdTe, CdTe at 2.3 Å", "on_the_relaxed_bare_face": "each element's outermost atom lies at a depth of 0.0 Å for Te and 0.8 Å for Cd", "hse06_gap_eV": 1.29, "r2scan_rvv10_gap_without_spin_orbit_coupling_eV": 1.17, "spin_orbit_coupling_included": true, "bare_ionisation_energy_eV": 5.45, "bare_electron_affinity_eV": 4.16}, "film": {"formula": "AgAlTe2", "space_group": "I-42d", "lattice_lengths_A": [6.338, 6.338, 12.03], "face": "(101)", "cells_in_the_ending": 1, "outer_planes_before_relaxing": "Ag, Te at 0.7 Å, Ag at 1.4 Å, Te at 2.2 Å", "on_the_relaxed_bare_face": "each element's outermost atom lies at a depth of 0.0 Å for Te, 0.7 Å for Ag and 2.3 Å for Al", "note": "The lattice lengths are the unstrained crystal's, and the bare levels the strained film's.", "hse06_gap_eV": 1.96, "r2scan_rvv10_gap_without_spin_orbit_coupling_eV": 1.71, "spin_orbit_coupling_included": true, "bare_ionisation_energy_eV": 5.51, "bare_electron_affinity_eV": 3.55}, "fit": "2 cells of AgAlTe₂(101) on 3 of CdTe(110), with [010] along [001], in 90.4 Å² and 124 atoms; the film is strained by +3.0% and +1.8% in the plane and −2.5% along its normal", "values": {"valence_offset_eV": -0.03, "conduction_offset_eV": 0.64, "work_of_separation_J_per_m2": 0.25, "shortest_distance_across_A": 2.72, "interface_dipole_eV": 0.03, "alignment": "between types I and II, as the two valence edges are nearly level"}, "standard_errors": {"valence_offset_eV": 0.03, "conduction_offset_eV": 0.03, "interface_dipole_eV": 0.02, "shortest_distance_across_A": 0.01}, "definitions": {"valence_offset_eV": "The film's valence edge less the substrate's.", "conduction_offset_eV": "The film's conduction edge less the substrate's.", "work_of_separation_J_per_m2": "The energy to part the interface into two relaxed slabs, with the film still strained.", "shortest_distance_across_A": "The shortest distance between an atom of the substrate and one of the film.", "interface_dipole_eV": "How far joining raises the film's levels against the substrate's, from where a common vacuum level puts them.", "standard_errors": "Rough allowances for tied endings, a field in a slab, charge in r²SCAN's bands or a semimetal's gap on the k-mesh. They aren't statistical, and leave out the method's own error."}, "search": ["the learned potential PET-MAD, with D3's dispersion, relaxed 32 placings of 2 pairs of endings, and has a work of separation of 0.26 J/m² for this one", "CdTe ends, before relaxing and in one cell of its face, in CdTe, CdTe at 2.3 Å", "AgAlTe₂ ends, before relaxing and in one cell of its face, in Ag, Te at 0.7 Å, Ag at 1.4 Å, Te at 2.2 Å"], "other_endings": ["in the same DFT with AgAlTe₂ ending in Te, Al at 0.6 Å, Te at 1.3 Å, Al at 2.0 Å, which ranks 0.02 J/m² behind: valence offset −0.09 eV, conduction offset +0.58 eV, dipole +0.07 eV and work of separation 0.24 J/m², with a bare ionisation energy of 5.61 eV for AgAlTe₂ and Al–Te nearest across (its joined cell's furthest atom, of Al, moved 1.17 Å)", "another pair of endings ties with the first, in this ranking or in the potential's alone, so its values could have come first"], "bonding": "shortest distance across 2.72 Å (Ag–Te, the film's atom first); contacts within 1.17 times their covalent radii and 0.7 Å of both atoms' shortest: Ag–Te 3.3 per nm² at 2.72–2.82 Å, Te–Cd 2.2 per nm² at 2.87–2.97 Å", "structure": {"cell_A": [[0.0, 6.527, 0.0], [-13.846, 0.0, 0.0], [0.0, 0.0, 57.6]], "symbols": "Cd Te Cd Te Cd Te Cd Te Cd Te Cd Te Cd Te Cd Te Cd Te Cd Te Cd Te Cd Te Cd Te Cd Te Cd Te Cd Te Cd Te Cd Te Cd Te Cd Te Cd Te Cd Te Cd Te Cd Te Cd Te Cd Te Cd Te Cd Te Cd Te Cd Te Te Al Te Al Te Ag Te Ag Te Al Te Al Te Ag Te Ag Te Al Te Al Te Ag Te Ag Te Al Te Al Te Ag Te Ag Te Al Te Al Te Ag Te Ag Te Al Te Al Te Ag Te Ag Te Al Te Al Te Ag Te Ag Te Al Te Al Te Ag Te Ag", "substrate_atoms": 60, "positions_from_the_learned_potential_A": [[-6.93, 3.73, 7.77], [-9.23, 5.04, 6.96], [-9.23, 6.46, 9.38], [-6.93, 1.58, 9.51], [-6.92, 3.26, 11.77], [-9.23, 4.9, 11.77], [-9.23, 6.53, 14.08], [-6.92, 1.63, 14.08], [-6.92, 3.26, 16.39], [-9.23, 4.9, 16.39], [-9.23, 0.0, 18.69], [-6.92, 1.63, 18.69], [-6.92, 3.26, 21.0], [-9.23, 4.9, 21.0], [-9.23, 0.0, 23.31], [-6.92, 1.63, 23.31], [-6.91, 3.19, 25.68], [-9.25, 4.77, 25.56], [-9.29, 6.2, 27.96], [-7.04, 1.47, 27.91], [-2.31, 3.73, 7.77], [-4.62, 5.04, 6.96], [-4.62, 6.46, 9.38], [-2.31, 1.58, 9.51], [-2.31, 3.26, 11.77], [-4.62, 4.9, 11.77], [-4.62, 6.53, 14.08], [-2.31, 1.63, 14.08], [-2.31, 3.26, 16.39], [-4.62, 4.9, 16.39], [-4.62, 0.0, 18.69], [-2.31, 1.63, 18.69], [-2.31, 3.26, 21.0], [-4.62, 4.9, 21.0], [-4.62, 0.0, 23.31], [-2.31, 1.63, 23.31], [-2.42, 3.57, 25.31], [-4.72, 5.07, 25.75], [-4.49, 0.39, 27.98], [-2.29, 2.16, 27.7], [-11.54, 3.73, 7.77], [-0.0, 5.04, 6.96], [-0.0, 6.46, 9.38], [-11.54, 1.58, 9.51], [-11.54, 3.26, 11.77], [0.0, 4.9, 11.77], [-13.85, 6.53, 14.08], [-11.54, 1.63, 14.08], [-11.54, 3.26, 16.39], [-13.85, 4.9, 16.39], [0.0, 0.0, 18.69], [-11.54, 1.63, 18.69], [-11.54, 3.26, 21.0], [0.0, 4.9, 21.0], [0.0, 0.0, 23.31], [-11.54, 1.63, 23.31], [-11.47, 3.08, 25.77], [-13.78, 4.84, 25.55], [-0.19, 0.43, 27.31], [-11.58, 1.38, 28.05], [-3.9, 3.23, 50.64], [-2.01, 2.09, 49.38], [-13.53, 3.17, 49.68], [-4.62, 4.93, 48.82], [-2.47, 6.42, 48.12], [-0.19, 4.85, 47.49], [-5.18, 3.45, 46.7], [-3.08, 1.69, 46.05], [-0.91, 3.29, 45.26], [-12.75, 1.67, 44.65], [-3.72, 6.38, 43.98], [-1.59, 4.94, 43.32], [-13.41, 0.02, 42.71], [-4.28, 1.72, 41.96], [-2.17, 3.44, 41.25], [-0.09, 1.7, 40.53], [-4.83, 0.03, 39.79], [-2.82, 4.94, 39.18], [-0.71, 6.38, 38.51], [-12.43, 4.94, 37.85], [-3.48, 3.28, 37.24], [-1.27, 1.72, 36.49], [-13.01, 3.44, 35.78], [-4.0, 4.96, 35.06], [-1.78, 6.48, 34.37], [-13.64, 4.9, 33.67], [-4.51, 2.92, 33.11], [-2.4, 1.46, 32.32], [-0.33, 3.08, 31.8], [-5.16, 5.29, 31.98], [-3.15, 6.28, 30.44], [-1.93, 3.94, 29.72], [-10.83, 6.49, 50.64], [-8.94, 5.36, 49.38], [-6.61, 6.44, 49.68], [-11.54, 1.66, 48.82], [-9.39, 3.16, 48.12], [-7.12, 1.59, 47.49], [-12.1, 0.18, 46.7], [-10.0, 4.96, 46.05], [-7.83, 0.03, 45.26], [-5.82, 4.94, 44.65], [-10.64, 3.12, 43.98], [-8.52, 1.68, 43.32], [-6.49, 3.28, 42.71], [-11.2, 4.99, 41.96], [-9.1, 0.17, 41.25], [-7.01, 4.96, 40.53], [-11.75, 3.29, 39.79], [-9.74, 1.67, 39.18], [-7.63, 3.12, 38.51], [-5.51, 1.68, 37.85], [-10.4, 0.02, 37.24], [-8.19, 4.99, 36.49], [-6.09, 0.17, 35.78], [-10.93, 1.7, 35.06], [-8.79, 3.37, 34.31], [-6.75, 1.75, 33.8], [-11.64, 0.0, 32.97], [-9.5, 5.1, 32.43], [-7.49, 0.18, 31.88], [-11.72, 1.95, 30.81], [-10.05, 4.26, 30.07], [-8.34, 2.21, 30.22]], "relaxed_positions_A": [[-6.93, 3.73, 7.77], [-9.23, 5.04, 6.96], [-9.23, 6.46, 9.38], [-6.93, 1.58, 9.51], [-6.92, 3.26, 11.77], [-9.23, 4.9, 11.77], [-9.23, 6.53, 14.08], [-6.92, 1.63, 14.08], [-6.92, 3.26, 16.39], [-9.23, 4.9, 16.39], [-9.23, 0.0, 18.69], [-6.92, 1.63, 18.69], [-6.92, 3.26, 21.0], [-9.23, 4.9, 21.0], [-9.23, 0.0, 23.31], [-6.92, 1.63, 23.31], [-6.91, 3.2, 25.68], [-9.25, 4.77, 25.56], [-9.27, 6.2, 27.96], [-7.03, 1.48, 27.91], [-2.31, 3.73, 7.77], [-4.62, 5.04, 6.96], [-4.62, 6.46, 9.38], [-2.31, 1.58, 9.51], [-2.31, 3.26, 11.77], [-4.62, 4.9, 11.77], [-4.62, 6.53, 14.08], [-2.31, 1.63, 14.08], [-2.31, 3.26, 16.39], [-4.62, 4.9, 16.39], [-4.62, 0.0, 18.69], [-2.31, 1.63, 18.69], [-2.31, 3.26, 21.0], [-4.62, 4.9, 21.0], [-4.62, 0.0, 23.31], [-2.31, 1.63, 23.31], [-2.42, 3.57, 25.31], [-4.71, 5.07, 25.75], [-4.47, 0.41, 27.97], [-2.27, 2.17, 27.71], [-11.54, 3.73, 7.77], [-0.0, 5.04, 6.96], [-0.0, 6.46, 9.38], [-11.54, 1.58, 9.51], [-11.54, 3.26, 11.77], [0.0, 4.9, 11.77], [-13.85, 6.53, 14.08], [-11.54, 1.63, 14.08], [-11.54, 3.26, 16.39], [-13.85, 4.9, 16.39], [0.0, 0.0, 18.69], [-11.54, 1.63, 18.69], [-11.54, 3.26, 21.0], [0.0, 4.9, 21.0], [0.0, 0.0, 23.31], [-11.54, 1.63, 23.31], [-11.48, 3.07, 25.78], [-13.78, 4.84, 25.55], [-0.21, 0.41, 27.32], [-11.58, 1.36, 28.05], [-3.9, 3.23, 50.65], [-2.01, 2.09, 49.39], [-13.53, 3.18, 49.7], [-4.62, 4.93, 48.83], [-2.46, 6.42, 48.13], [-0.19, 4.86, 47.5], [-5.17, 3.45, 46.71], [-3.07, 1.69, 46.06], [-0.91, 3.3, 45.27], [-12.74, 1.67, 44.66], [-3.71, 6.38, 43.99], [-1.59, 4.95, 43.33], [-13.41, 0.02, 42.72], [-4.27, 1.72, 41.97], [-2.17, 3.44, 41.26], [-0.09, 1.7, 40.54], [-4.82, 0.03, 39.81], [-2.81, 4.94, 39.19], [-0.71, 6.38, 38.52], [-12.43, 4.95, 37.86], [-3.48, 3.28, 37.25], [-1.27, 1.72, 36.5], [-13.01, 3.44, 35.79], [-4.0, 4.97, 35.07], [-1.79, 6.48, 34.37], [-13.64, 4.91, 33.68], [-4.51, 2.93, 33.1], [-2.42, 1.44, 32.3], [-0.33, 3.07, 31.81], [-5.19, 5.27, 31.95], [-3.17, 6.26, 30.44], [-1.89, 3.96, 29.73], [-10.82, 6.5, 50.65], [-8.93, 5.36, 49.39], [-6.6, 6.44, 49.7], [-11.54, 1.66, 48.83], [-9.39, 3.16, 48.13], [-7.11, 1.59, 47.5], [-12.09, 0.18, 46.71], [-10.0, 4.96, 46.06], [-7.83, 0.03, 45.27], [-5.82, 4.94, 44.66], [-10.64, 3.12, 43.99], [-8.51, 1.68, 43.33], [-6.48, 3.28, 42.72], [-11.2, 4.99, 41.97], [-9.09, 0.17, 41.26], [-7.01, 4.97, 40.54], [-11.75, 3.3, 39.81], [-9.74, 1.67, 39.19], [-7.63, 3.12, 38.52], [-5.5, 1.68, 37.86], [-10.4, 0.02, 37.25], [-8.19, 4.99, 36.5], [-6.08, 0.17, 35.79], [-10.92, 1.7, 35.07], [-8.79, 3.38, 34.32], [-6.75, 1.77, 33.81], [-11.63, 0.01, 32.98], [-9.49, 5.1, 32.42], [-7.49, 0.19, 31.89], [-11.72, 1.93, 30.81], [-10.06, 4.25, 30.07], [-8.35, 2.2, 30.21]], "largest_force_eV_per_A": 0.023}, "notes_on_the_results": {"warnings": ["The joined cell has rearranged, moving an atom of Ag in AgAlTe₂ by 1.4 Å, and another search could end elsewhere.", "Alone, the slab of AgAlTe₂ has rearranged, moving an atom of Ag by 1.4 Å. Its bare levels are that slab's, and the work is measured against it."]}, "run_times": ["structure search with the learned potential PET-MAD and D3 (124 atoms): 225 s on 16 vCPUs (AMD EPYC).", "r²SCAN+rVV10 potentials and edges of a bulk crystal in our DFT code, 2 runs (2 to 8 atoms): 4 to 5 s each on 16 vCPUs (AMD EPYC).", "HSE06 band edges of a bulk crystal in our DFT code, 2 runs (2 to 8 atoms): 9 to 17 s each on 16 vCPUs (AMD EPYC).", "r²SCAN+rVV10 relaxation of a slab in our DFT code, 5 runs (60 to 124 atoms): 49 to 591 s each on 16 vCPUs (AMD EPYC).", "r²SCAN+rVV10 single point of a slab in our DFT code, 5 runs (60 to 124 atoms): 51 to 336 s each on 16 vCPUs (AMD EPYC, Intel Xeon)."]}